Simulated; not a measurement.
{"series": "Single impacts of Ar on hydroxylated monoclinic HfO₂(-111), with 2.3 terminal OH, 2.3 bridging OH and 2.3 H₂O per nm², along the normal, aimed at point 1 of an evenly scattered sequence", "what_changes": "the impact's energy", "about": "These values are gathered from the members' own records, and the series may have further members that aren't given here. A pair of members is compared in the methods that have both. The methods disagree on it if two put it in opposite orders, each by more than any stated margin, and it's otherwise too close to tell if one is within that margin. Signs are counted likewise. A percentage is null where the mean size is within the margin. Agreement between methods doesn't show that they're right.", "quantities": [{"quantity": "the share of its energy that the projectile takes away, in %", "methods_and_checks": ["Each value is from one trajectory of a neutral atom into a slab at rest, by Born–Oppenheimer dynamics in VASP in the functional that is named. It hasn't been checked against measurements. The periodic cells are small, which can change what leaves and the damage. Such cells were tested against much larger ones with Ar, on a learned potential. Where either cell lost an atom off its top, both lost as many in about 70%. The counts of broken bonds differed by 28% of their mean. Bonds are judged by distance."], "members": [{"member": "25 eV", "note": "In r²SCAN: The Ar is reflected, and keeps 7.17 eV (28.7% of its energy). Nothing else leaves within 477 fs. No bond is left broken or new. Its own record lists a doubt.", "r²SCAN": 28.7}, {"member": "50 eV", "note": "In r²SCAN: The Ar is reflected, and keeps 8.64 eV (17.3% of its energy). Nothing else leaves within 317 fs. Once relaxed, atoms of the slab that have moved by over 1 Å: 3 O and 6 H (the deepest began 1.0 Å beneath the host's top), of which 2 took a like atom's place (1 with no change of bonds, as when a group turns). The furthest move is 5.85 Å. Bonds between its remaining atoms that are broken: 3 Hf–O and 1 O–H. New ones: 3 Hf–O and 1 O–H (1.04 to 2.35 Å). Its own record lists a doubt.", "r²SCAN": 17.3}]}, {"quantity": "the projectile's greatest depth beneath the host's highest atom, in Å", "methods_and_checks": ["Each value is from one trajectory of a neutral atom into a slab at rest, by Born–Oppenheimer dynamics in VASP in the functional that is named. It hasn't been checked against measurements."], "members": [{"member": "25 eV", "note": "Its own record lists a doubt.", "r²SCAN": 1.48}, {"member": "50 eV", "note": "Its own record lists a doubt.", "r²SCAN": 1.97}]}, {"quantity": "the greatest kinetic energy of any of the slab's atoms, in eV", "methods_and_checks": ["Each value is from one trajectory of a neutral atom into a slab at rest, by Born–Oppenheimer dynamics in VASP in the functional that is named. It hasn't been checked against measurements."], "members": [{"member": "25 eV", "note": "Its own record lists a doubt.", "r²SCAN": 6.09}, {"member": "50 eV", "note": "Its own record lists a doubt.", "r²SCAN": 9.52}]}, {"quantity": "the potential energy at the step with the greatest force on the projectile, in eV", "methods_and_checks": ["Single points in VASP on structures from one r²SCAN trajectory for each member, counted from the slab at rest and the projectile far away. All the methods share those structures, and what an impact leaves is partly chance, so their agreement doesn't make a jump between members a trend. No such energy has been checked against a measurement."], "members": [{"member": "25 eV", "note": "Its own record lists a doubt.", "r²SCAN": 16.5, "r²SCAN+rVV10": 16.2, "PBEsol": 15.39, "RPBE": 17.46}, {"member": "50 eV", "note": "Its own record lists a doubt.", "r²SCAN": 28.17, "r²SCAN+rVV10": 27.86, "PBEsol": 26.48, "RPBE": 29.19}], "agreement": {"margin": 0.2, "all methods": {"on_each_member's_sign": {"agree": 2, "disagree": 0}, "on_each_pair's_order": {"agree": 1, "disagree": 0}}, "r²SCAN+rVV10 against r²SCAN": {"on_each_member's_sign": {"agree": 2, "disagree": 0}, "on_each_pair's_order": {"agree": 1, "disagree": 0}, "mean_difference": -0.305, "mean_absolute_difference_as_percent_of_the_mean_size": 1.4, "mean_absolute_difference_in_changes_between_members_as_percent_of_their_mean_size": 0.1}, "PBEsol against r²SCAN": {"on_each_member's_sign": {"agree": 2, "disagree": 0}, "on_each_pair's_order": {"agree": 1, "disagree": 0}, "mean_difference": -1.4, "mean_absolute_difference_as_percent_of_the_mean_size": 6.3, "mean_absolute_difference_in_changes_between_members_as_percent_of_their_mean_size": 5.0}, "RPBE against r²SCAN": {"on_each_member's_sign": {"agree": 2, "disagree": 0}, "on_each_pair's_order": {"agree": 1, "disagree": 0}, "mean_difference": 0.99, "mean_absolute_difference_as_percent_of_the_mean_size": 4.4, "mean_absolute_difference_in_changes_between_members_as_percent_of_their_mean_size": 0.5}}}]}